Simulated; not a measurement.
{"series": "Single impacts of Xe at 25 eV on amorphous SiO₂ with 4.1 Si–CH₃ per nm², along the normal", "what_changes": "the aim", "about": "These values are gathered from the members' own records, and the series may have further members that aren't given here. A pair of members is compared in the methods that have both. The methods disagree on it if two put it in opposite orders, each by more than any stated margin, and it's otherwise too close to tell if one is within that margin. Signs are counted likewise. A percentage is null where the mean size is within the margin. Agreement between methods doesn't show that they're right.", "quantities": [{"quantity": "the projectile's greatest depth beneath the host's highest atom, in Å", "methods_and_checks": ["Each value is from one trajectory of a neutral atom into a slab at rest, by Born–Oppenheimer dynamics in VASP in the functional that is named. It hasn't been checked against measurements."], "members": [{"member": "a point 0.1 Å from the highest Si atom", "note": "Its own record lists a doubt.", "r²SCAN": -0.5}, {"member": "point 1 of an evenly scattered sequence", "note": "Its own record lists a doubt.", "r²SCAN": 3.01}]}, {"quantity": "the greatest kinetic energy of any of the slab's atoms, in eV", "methods_and_checks": ["Each value is from one trajectory of a neutral atom into a slab at rest, by Born–Oppenheimer dynamics in VASP in the functional that is named. It hasn't been checked against measurements."], "members": [{"member": "a point 0.1 Å from the highest Si atom", "note": "Its own record lists a doubt.", "r²SCAN": 3.3}, {"member": "point 1 of an evenly scattered sequence", "note": "Its own record lists a doubt.", "r²SCAN": 1.68}]}, {"quantity": "the potential energy at the step with the greatest force on the projectile, in eV", "methods_and_checks": ["Single points in VASP on structures from one r²SCAN trajectory for each member, counted from the slab at rest and the projectile far away. All the methods share those structures, and what an impact leaves is partly chance, so their agreement doesn't make a jump between members a trend. No such energy has been checked against a measurement."], "members": [{"member": "a point 0.1 Å from the highest Si atom", "note": "Its own record lists a doubt.", "r²SCAN": 10.35, "r²SCAN+rVV10": 10.12, "PBEsol": 9.62, "RPBE": 10.92}, {"member": "point 1 of an evenly scattered sequence", "note": "Its own record lists a doubt.", "r²SCAN": 6.43, "r²SCAN+rVV10": 6.25, "PBEsol": 5.88, "RPBE": 7.11}], "agreement": {"margin": 0.2, "all methods": {"on_each_member's_sign": {"agree": 2, "disagree": 0}, "on_each_pair's_order": {"agree": 1, "disagree": 0}}, "r²SCAN+rVV10 against r²SCAN": {"on_each_member's_sign": {"agree": 2, "disagree": 0}, "on_each_pair's_order": {"agree": 1, "disagree": 0}, "mean_difference": -0.205, "mean_absolute_difference_as_percent_of_the_mean_size": 2.4, "mean_absolute_difference_in_changes_between_members_as_percent_of_their_mean_size": 1.3}, "PBEsol against r²SCAN": {"on_each_member's_sign": {"agree": 2, "disagree": 0}, "on_each_pair's_order": {"agree": 1, "disagree": 0}, "mean_difference": -0.64, "mean_absolute_difference_as_percent_of_the_mean_size": 7.6, "mean_absolute_difference_in_changes_between_members_as_percent_of_their_mean_size": 4.6}, "RPBE against r²SCAN": {"on_each_member's_sign": {"agree": 2, "disagree": 0}, "on_each_pair's_order": {"agree": 1, "disagree": 0}, "mean_difference": 0.625, "mean_absolute_difference_as_percent_of_the_mean_size": 7.4, "mean_absolute_difference_in_changes_between_members_as_percent_of_their_mean_size": 2.8}}}, {"quantity": "the lasting energy of the relaxed slab and of all that left it, in eV", "methods_and_checks": ["Single points in VASP on structures from one r²SCAN trajectory for each member, counted from the slab at rest and the projectile far away. All the methods share those structures, and what an impact leaves is partly chance, so their agreement doesn't make a jump between members a trend. No such energy has been checked against a measurement. The periodic cells are small, which can change what leaves and the damage. Such cells were tested against much larger ones with Ar, on a learned potential. Where either cell lost an atom off its top, both lost as many in about 70%. The counts of broken bonds differed by 28% of their mean. Bonds are judged by distance."], "members": [{"member": "a point 0.1 Å from the highest Si atom", "note": "Its own record lists a doubt.", "r²SCAN": -0.07, "r²SCAN+rVV10": -0.04, "PBEsol": -0.03, "RPBE": -0.25}, {"member": "point 1 of an evenly scattered sequence", "note": "Its own record lists a doubt.", "r²SCAN": 1.62, "r²SCAN+rVV10": 1.4, "PBEsol": 1.55, "RPBE": 1.84}], "agreement": {"margin": 0.3, "all methods": {"on_each_member's_sign": {"agree": 1, "disagree": 0, "too_close_to_tell": 1}, "on_each_pair's_order": {"agree": 1, "disagree": 0}}, "r²SCAN+rVV10 against r²SCAN": {"on_each_member's_sign": {"agree": 1, "disagree": 0, "too_close_to_tell": 1}, "on_each_pair's_order": {"agree": 1, "disagree": 0}, "mean_difference": -0.095, "mean_absolute_difference_as_percent_of_the_mean_size": 14.8, "mean_absolute_difference_in_changes_between_members_as_percent_of_their_mean_size": 14.8}, "PBEsol against r²SCAN": {"on_each_member's_sign": {"agree": 1, "disagree": 0, "too_close_to_tell": 1}, "on_each_pair's_order": {"agree": 1, "disagree": 0}, "mean_difference": -0.015, "mean_absolute_difference_as_percent_of_the_mean_size": 6.5, "mean_absolute_difference_in_changes_between_members_as_percent_of_their_mean_size": 6.5}, "RPBE against r²SCAN": {"on_each_member's_sign": {"agree": 1, "disagree": 0, "too_close_to_tell": 1}, "on_each_pair's_order": {"agree": 1, "disagree": 0}, "mean_difference": 0.02, "mean_absolute_difference_as_percent_of_the_mean_size": 23.7, "mean_absolute_difference_in_changes_between_members_as_percent_of_their_mean_size": 23.7}}}]}